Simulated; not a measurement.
{"formula": "RaBeCl4", "space_group": "Pnna", "property": "Bader charges", "method": {"name": "r²SCAN+rVV10, with Bader's analysis of the density", "program": "our DFT code", "known_error": "In our tests on over 100 crystals, our DFT code's and VASP's mean charges of an element differed by 0.01 e in the median, and by about 0.3 e at most, in perchlorates, where our DFT code's match a calculation with all the electrons."}, "notes": ["A Bader charge is not an oxidation state: in a salt it's usually smaller, and in an alloy it also counts how the atoms share the space.", "Our own script averages the atoms' charges, and gives any maximum of the density on a bond between two like atoms of a non-metal or metalloid to those atoms.", "The values leave out spin–orbit coupling.", "The remaining notes are on the crystal's structure and ground state.", "Nearly all the compounds of Ra from which the hull is built are copies of like elements' compounds, so a missing competing phase is likelier than usual.", "The gap of a halide in r²SCAN+rVV10 is typically 25 to 35% too narrow, by our tests."], "values": {"mean_charges_e": {"Ra": 1.67, "Be": 1.73, "Cl": -0.85}, "mean_basin_volumes_Å3": {"Ra": 30.6, "Be": 1.8, "Cl": 32.7}}, "structure": {"cell": {"a": 6.996, "b": 9.974, "c": 9.387}, "sites": [["Ra", "4d", 0.1828, 0.25, 0.25], ["Be", "4c", 0.25, 0, 0.6854], ["Cl", "8e", 0.0192, 0.036, 0.8131], ["Cl", "8e", 0.187, 0.6629, 0.9344]], "relaxed_in": "r²SCAN+rVV10", "starting_structure": "a guess, made by putting other elements into another crystal's structure, with its cell estimated from like compounds, by learned potentials and a fit to DFT's volumes"}, "ground_state": {"method": "r²SCAN+rVV10", "program": "our DFT code", "energy_above_hull_meV_per_atom": 0, "magnetic_order": "none"}, "run_times": {"this_property": ["Our DFT code, r²SCAN+rVV10 single point with Bader charges (24 atoms, 72 k-points): 22 s on 16 vCPUs (Intel Xeon)."]}}